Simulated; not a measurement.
{"material": "Fm-3m Ca(100) on Cmcm SnSe(010)", "family": "metals on semiconductors and insulators", "design": {"substrate": "SnSe Cmcm", "film": "Ca", "fit": 1}, "method": "One abrupt interface between two stoichiometric slabs in vacuum, at 0 K, with the film strained to the substrate. Indices are on the axes of each space group's standard setting. Each crystal was relaxed beforehand in r²SCAN+rVV10 in VASP. The learned potential PET-MAD ranked its faces and endings, and with D3 chose the arrangement, and but for magnetic metals and some other magnets set the film's thinning and inner displacements and each slab's far face, which DFT holds as they are. r²SCAN+rVV10 in our DFT code (PAW, 480 eV, dipole correction) relaxed up to 6 Å on each side of the interface, and the same atoms of each slab alone, for up to three pairs of endings. The values are those of the pair with the highest work of separation less the cost of its two cuts, which is the potential's less what the bare slabs gain in DFT. Band edges are those of the unstrained bulk crystals in HSE06, plus any spin–orbit shift from r²SCAN in VASP, lined up by the atoms' potentials in each slab's middle, and followed to the interface along any field there.", "check_against_measurements": {"summary": "The barriers were compared with published measurements on 249 pairs, whatever face was measured and with a pair's two barriers related by its measured gap, and were 0.45 eV off for electrons and 0.53 for holes (root mean square), with the largest misses on wide gaps. Their differences between two substrates under one metal beat predicting none, though for electrons only narrowly without the gaps of over 5 eV, but those between two metals on one substrate didn't: they were 0.44 eV off against 0.38, though 70% of those measured at 0.2 eV or more had the right sign. The works were compared with those of 62 pairs, mostly from liquid drops on ceramics or glass and then raised by 28% (the median by which the solid metals' calculated surface energies exceed their liquids' measured surface tensions), and were 0.76 J/m² too high on average, most of all on nitrides, SiC and diamond, and their differences were worse than predicting none (1.04 against 0.54 J/m²). The dipole is unchecked. Where two metals' barriers were calculated to differ by 0.65 eV or more, the measured difference was typically a third of that, so a ranking of metals is the calculation's, and may not hold in real contacts. The 25 electron barriers that were calculated at 0.6 eV or less, with 1.5 eV or more for holes, were 0.5 eV too low on average. About a fifth of the library was added after this comparison: most of its magnets, ordered alloys and semimetals, every crystal of over 24 atoms, and those with Pr, Nd or a noble gas. Eleven electron barriers with those metals, seven of them Cr's, were then 0.77 eV off, or 0.43 without Cr on BN, which was 2.2 eV too low. Three more were stopped unfinished.", "properties": {"electron barrier": {"bar": "missed, with an error in a change of substrate of 0.63 eV, against a bar of 0.40 and 1.31 for predicting no change", "least_change_taken_as_resolved": "0.65 eV"}, "hole barrier": {"bar": "missed, with an error in a change of substrate of 0.80 eV, against a bar of 0.40 and 1.71 for predicting no change", "least_change_taken_as_resolved": "0.8 eV"}}, "failed": {"a barrier's change between two metals on one substrate": "an error of 0.44 eV, against a bar of 0.40 and 0.38 for predicting no change", "work of separation": "an error in a change of 1.04 J/m², against a bar of 0.45 and 0.54 for predicting no change"}}, "known_limit": "Against measurements of liquid metals on crystals with a gap, this method's works of separation did worse than predicting no change. They are those of ideal, clean faces, and can be many times the measured ones, above all on diamond, SiC and nitrides. Our DFT code often warns that a k-mesh, which is shifted off Γ, lacks the crystal's symmetry. For 107 bulk crystals with that warning, the HSE06 gaps were within 0.1 eV of VASP's. Its effect on the slabs is untested.", "warnings": ["Nothing tests how far the two crystals would react in time, or whether this interface could be grown. Other faces, endings or oxygen contents can give very different values."], "caution": "Some of these results are doubtful; see the notes after them.", "substrate": {"formula": "SnSe", "space_group": "Cmcm", "lattice_lengths_A": [4.255, 11.738, 4.228], "face": "(010)", "cells_in_the_ending": 1, "outer_planes_before_relaxing": "SnSe, SnSe at 2.8 Å", "on_the_relaxed_bare_face": "each element's outermost atom lies at a depth of 0.0 Å for Sn and 0.3 Å for Se", "hse06_gap_eV": 0.49, "r2scan_rvv10_gap_without_spin_orbit_coupling_eV": 0.32, "spin_orbit_coupling_included": true, "bare_ionisation_energy_eV": 4.45, "bare_electron_affinity_eV": 3.96}, "film": {"formula": "Ca", "space_group": "Fm-3m", "lattice_lengths_A": [5.555, 5.555, 5.555], "face": "(100)", "cells_in_the_ending": 1, "outer_planes_before_relaxing": "Ca, Ca at 2.8 Å", "note": "The lattice lengths are the unstrained crystal's, and the bare levels the strained film's.", "bare_work_function_eV": 2.81}, "fit": "5 cells of Ca(100) on 4 of SnSe(010), with [031] along [001], in 72.0 Å² and 89 atoms; the film is strained by −3.1% and −3.7% in the plane and +4.8% along its normal", "values": {"electron_barrier_eV": -0.2, "hole_barrier_eV": 0.69, "work_of_separation_J_per_m2": 2.3, "shortest_distance_across_A": 2.81, "interface_dipole_eV": -0.95}, "standard_errors": {"electron_barrier_eV": 0.2, "hole_barrier_eV": 0.2, "interface_dipole_eV": 0.2}, "definitions": {"electron_barrier_eV": "The substrate's conduction edge less the Fermi level.", "hole_barrier_eV": "The Fermi level less the substrate's valence edge.", "work_of_separation_J_per_m2": "The energy to part the interface into two relaxed slabs, with the film still strained.", "shortest_distance_across_A": "The shortest distance between an atom of the substrate and one of the film.", "interface_dipole_eV": "How far joining raises the film's levels against the substrate's, from where a common vacuum level puts them.", "standard_errors": "Rough allowances for tied endings, a field in a slab, charge in r²SCAN's bands or a semimetal's gap on the k-mesh. They aren't statistical, and leave out the method's own error."}, "search": ["the learned potential PET-MAD, with D3's dispersion, relaxed 32 placings, and has a work of separation of 1.15 J/m² for this one", "SnSe ends, before relaxing and in one cell of its face, in SnSe, SnSe at 2.8 Å"], "other_endings": [], "bonding": "shortest distance across 2.81 Å (Ca–Se, the film's atom first); contacts within 1.17 times their covalent radii and 0.7 Å of both atoms' shortest: Ca–Se 19.5 per nm² at 2.81–3.37 Å, Ca–Sn 11.1 per nm² at 3.09–3.39 Å", "structure": {"cell_A": [[8.457, 0.0, 0.0], [0.0, 8.51, 0.0], [0.0, 0.0, 48.0]], "symbols": "Sn Se Se Sn Sn Se Se Sn Sn Se Se Sn Sn Se Se Sn Sn Se Se Sn Sn Se Se Sn Sn Se Se Sn Sn Se Se Sn Sn Se Se Sn Sn Se Se Sn Sn Se Se Sn Sn Se Se Sn Sn Se Se Sn Sn Se Se Sn Sn Se Se Sn Sn Se Se Sn Ca Ca Ca Ca Ca Ca Ca Ca Ca Ca Ca Ca Ca Ca Ca Ca Ca Ca Ca Ca Ca Ca Ca Ca Ca", "substrate_atoms": 64, "positions_from_the_learned_potential_A": [[0.92, 8.34, 6.6], [3.19, 2.06, 6.84], [1.07, 8.43, 9.3], [3.02, 1.94, 9.54], [1.06, 2.13, 12.53], [3.17, 0.0, 12.78], [1.06, 2.13, 15.24], [3.17, 0.0, 15.48], [1.06, 0.0, 18.4], [3.17, 2.13, 18.65], [1.06, 0.0, 21.11], [3.17, 2.13, 21.35], [0.6, 2.11, 23.96], [3.03, 4.22, 24.7], [0.96, 2.13, 28.25], [3.08, 8.25, 27.34], [0.92, 4.09, 6.6], [3.19, 6.31, 6.84], [1.07, 4.18, 9.3], [3.02, 6.19, 9.54], [1.06, 6.38, 12.53], [3.17, 4.26, 12.78], [1.06, 6.38, 15.24], [3.17, 4.26, 15.48], [1.06, 4.26, 18.4], [3.17, 6.38, 18.65], [1.06, 4.26, 21.11], [3.17, 6.38, 21.35], [0.58, 6.37, 24.09], [3.01, 0.01, 24.68], [0.98, 6.35, 27.4], [3.34, 4.24, 27.35], [5.15, 8.34, 6.6], [7.42, 2.06, 6.84], [5.3, 8.43, 9.3], [7.25, 1.94, 9.54], [5.29, 2.13, 12.53], [7.4, 0.0, 12.78], [5.29, 2.13, 15.24], [7.4, 0.0, 15.48], [5.29, 0.0, 18.4], [7.4, 2.13, 18.65], [5.29, 0.0, 21.11], [7.4, 2.13, 21.35], [4.8, 2.11, 24.1], [7.32, 4.21, 24.71], [5.18, 2.1, 27.39], [7.07, 0.03, 27.36], [5.15, 4.09, 6.6], [7.42, 6.31, 6.84], [5.3, 4.18, 9.3], [7.25, 6.19, 9.54], [5.29, 6.38, 12.53], [7.4, 4.26, 12.78], [5.29, 6.38, 15.24], [7.4, 4.26, 15.48], [5.29, 4.26, 18.4], [7.4, 6.38, 18.65], [5.29, 4.26, 21.11], [7.4, 6.38, 21.35], [4.8, 6.37, 24.03], [7.31, 0.03, 24.69], [5.21, 6.39, 27.03], [7.35, 4.49, 27.38], [1.81, 4.66, 41.4], [0.97, 2.11, 38.6], [1.81, 4.66, 35.72], [0.97, 2.11, 32.9], [1.51, 4.65, 29.92], [3.5, 1.25, 41.4], [2.66, 7.21, 38.6], [3.5, 1.26, 35.72], [2.68, 7.22, 32.82], [3.49, 1.58, 29.9], [6.89, 2.95, 41.4], [6.04, 0.4, 38.6], [6.89, 2.96, 35.72], [6.04, 0.38, 32.82], [6.9, 2.65, 29.92], [0.12, 8.06, 41.4], [7.73, 5.51, 38.6], [0.12, 8.07, 35.72], [7.71, 5.51, 32.83], [0.45, 8.08, 29.89], [5.2, 6.36, 41.4], [4.35, 3.81, 38.6], [5.2, 6.36, 35.72], [4.35, 3.83, 32.83], [5.2, 6.36, 29.98]], "relaxed_positions_A": [[0.92, 8.34, 6.6], [3.19, 2.06, 6.84], [1.07, 8.43, 9.3], [3.02, 1.94, 9.54], [1.06, 2.13, 12.53], [3.17, 0.0, 12.78], [1.06, 2.13, 15.24], [3.17, 0.0, 15.48], [1.06, 0.0, 18.4], [3.17, 2.13, 18.65], [1.06, 0.0, 21.11], [3.17, 2.13, 21.35], [0.95, 2.01, 24.52], [3.16, 4.29, 24.73], [3.73, 0.06, 30.33], [0.91, 10.67, 27.52], [0.92, 4.09, 6.6], [3.19, 6.31, 6.84], [1.07, 4.18, 9.3], [3.02, 6.19, 9.54], [1.06, 6.38, 12.53], [3.17, 4.26, 12.78], [1.06, 6.38, 15.24], [3.17, 4.26, 15.48], [1.06, 4.26, 18.4], [3.17, 6.38, 18.65], [1.06, 4.26, 21.11], [3.17, 6.38, 21.35], [0.81, 6.39, 24.35], [3.08, 0.12, 24.4], [1.0, 6.5, 27.41], [3.27, 4.0, 27.44], [5.15, 8.34, 6.6], [7.42, 2.06, 6.84], [5.3, 8.43, 9.3], [7.25, 1.94, 9.54], [5.29, 2.13, 12.53], [7.4, 0.0, 12.78], [5.29, 2.13, 15.24], [7.4, 0.0, 15.48], [5.29, 0.0, 18.4], [7.4, 2.13, 18.65], [5.29, 0.0, 21.11], [7.4, 2.13, 21.35], [4.95, 2.08, 24.12], [7.32, 4.44, 24.7], [5.24, 2.19, 26.97], [7.22, -0.18, 27.31], [5.15, 4.09, 6.6], [7.42, 6.31, 6.84], [5.3, 4.18, 9.3], [7.25, 6.19, 9.54], [5.29, 6.38, 12.53], [7.4, 4.26, 12.78], [5.29, 6.38, 15.24], [7.4, 4.26, 15.48], [5.29, 4.26, 18.4], [7.4, 6.38, 18.65], [5.29, 4.26, 21.11], [7.4, 6.38, 21.35], [5.13, 6.23, 24.17], [7.39, 0.01, 24.66], [5.16, 6.62, 26.87], [7.36, 4.3, 27.36], [1.57, 4.35, 41.16], [0.72, 1.8, 38.36], [1.57, 4.36, 35.48], [0.61, 1.88, 32.76], [1.17, 4.46, 29.72], [3.26, 0.95, 41.16], [2.42, 6.91, 38.36], [3.26, 0.95, 35.48], [2.56, 6.9, 32.61], [3.22, 0.12, 27.23], [6.65, 2.65, 41.16], [5.8, 0.1, 38.36], [6.65, 2.65, 35.48], [5.79, 0.02, 32.55], [6.3, 2.12, 29.63], [-0.12, 7.75, 41.16], [7.49, 5.2, 38.36], [-0.12, 7.76, 35.48], [7.48, 5.24, 32.64], [0.75, 8.27, 29.77], [4.95, 6.05, 41.16], [4.11, 3.5, 38.36], [4.95, 6.06, 35.48], [4.1, 3.5, 32.57], [5.15, 6.03, 29.62]], "largest_force_eV_per_A": 0.032}, "notes_on_the_results": {"warnings": ["The Fermi level has reached r²SCAN's own conduction band, whose carriers hold it back, so the barriers are less sure. The edges are read just behind the relaxed atoms.", "A negative barrier's size isn't reliable, since the edges were corrected after the charge had settled, and the k-mesh misses the band's extremum. It means that there is little or no barrier, and that the other is about the gap.", "The joined cell has rearranged, moving an atom of Se in SnSe by 4.8 Å and an atom of Ca in Ca by 2.6 Å, and another search could end elsewhere.", "The crystals have begun to react or mix, and the values include that. These atoms have lost at least half of their shortest bonds to their own crystal, and are bonded to the other: 1 Se of SnSe (from Sn to Ca) and 1 Sn of SnSe (from Se to Ca)."]}, "run_times": ["structure search with the learned potential PET-MAD and D3 (89 atoms): 102 s on 16 vCPUs (Intel Xeon).", "r²SCAN+rVV10 potentials and edges of a bulk crystal in our DFT code (4 atoms): 6 s on 16 vCPUs (AMD EPYC).", "HSE06 band edges of a bulk crystal in our DFT code (4 atoms): 9 s on 16 vCPUs (AMD EPYC).", "r²SCAN+rVV10 relaxation of a slab in our DFT code, 3 runs (25 to 89 atoms): 13 to 449 s each on 16 vCPUs (AMD EPYC, Intel Xeon).", "r²SCAN+rVV10 single point of a slab in our DFT code, 3 runs (25 to 89 atoms): 22 to 234 s each on 16 vCPUs (AMD EPYC)."]}